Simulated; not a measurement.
{"material": "Im-3m Ta(110) on P4mm BaTiO₃(110)", "family": "metals on semiconductors and insulators", "design": {"substrate": "BaTiO3", "film": "Ta", "fit": 1}, "method": "One abrupt interface between two stoichiometric slabs in vacuum, at 0 K, with the film strained to the substrate. Indices are on the axes of each space group's standard setting. Each crystal was relaxed beforehand in r²SCAN+rVV10 in VASP. The learned potential PET-MAD ranked its faces and endings, and with D3 chose the arrangement, and but for magnetic metals and some other magnets set the film's thinning and inner displacements and each slab's far face, which DFT holds as they are. r²SCAN+rVV10 in our DFT code (PAW, 480 eV, dipole correction) relaxed up to 6 Å on each side of the interface, and the same atoms of each slab alone, for up to three pairs of endings. The values are those of the pair with the highest work of separation less the cost of its two cuts, which is the potential's less what the bare slabs gain in DFT. Band edges are those of the unstrained bulk crystals in HSE06, plus any spin–orbit shift from r²SCAN in VASP, lined up by the atoms' potentials in each slab's middle, and followed to the interface along any field there.", "check_against_measurements": {"summary": "The barriers were compared with published measurements on 249 pairs, whatever face was measured and with a pair's two barriers related by its measured gap, and were 0.45 eV off for electrons and 0.53 for holes (root mean square), with the largest misses on wide gaps. Their differences between two substrates under one metal beat predicting none, though for electrons only narrowly without the gaps of over 5 eV, but those between two metals on one substrate didn't: they were 0.44 eV off against 0.38, though 70% of those measured at 0.2 eV or more had the right sign. The works were compared with those of 62 pairs, mostly from liquid drops on ceramics or glass and then raised by 28% (the median by which the solid metals' calculated surface energies exceed their liquids' measured surface tensions), and were 0.76 J/m² too high on average, most of all on nitrides, SiC and diamond, and their differences were worse than predicting none (1.04 against 0.54 J/m²). The dipole is unchecked. Where two metals' barriers were calculated to differ by 0.65 eV or more, the measured difference was typically a third of that, so a ranking of metals is the calculation's, and may not hold in real contacts. The 25 electron barriers that were calculated at 0.6 eV or less, with 1.5 eV or more for holes, were 0.5 eV too low on average. About a fifth of the library was added after this comparison: most of its magnets, ordered alloys and semimetals, every crystal of over 24 atoms, and those with Pr, Nd or a noble gas. Eleven electron barriers with those metals, seven of them Cr's, were then 0.77 eV off, or 0.43 without Cr on BN, which was 2.2 eV too low. Three more were stopped unfinished.", "properties": {"electron barrier": {"bar": "missed, with an error in a change of substrate of 0.63 eV, against a bar of 0.40 and 1.31 for predicting no change", "least_change_taken_as_resolved": "0.65 eV"}, "hole barrier": {"bar": "missed, with an error in a change of substrate of 0.80 eV, against a bar of 0.40 and 1.71 for predicting no change", "least_change_taken_as_resolved": "0.8 eV"}}, "failed": {"a barrier's change between two metals on one substrate": "an error of 0.44 eV, against a bar of 0.40 and 0.38 for predicting no change", "work of separation": "an error in a change of 1.04 J/m², against a bar of 0.45 and 0.54 for predicting no change"}}, "known_limit": "Against measurements of liquid metals on crystals with a gap, this method's works of separation did worse than predicting no change. They are those of ideal, clean faces, and can be many times the measured ones, above all on diamond, SiC and nitrides.", "warnings": ["Nothing tests how far the two crystals would react in time, or whether this interface could be grown. Other faces, endings or oxygen contents can give very different values."], "caution": "Some of these results are doubtful; see the notes after them.", "substrate": {"formula": "BaTiO3", "space_group": "P4mm", "lattice_lengths_A": [3.976, 3.976, 4.038], "face": "(110)", "cells_in_the_ending": 1, "outer_planes_before_relaxing": "O, BaTiO at 1.4 Å, O₂ at 2.8 Å (the cut goes through a plane of O₂, and leaves it partly filled, with O)", "on_the_relaxed_bare_face": "each element's outermost atom lies at a depth of 0.0 Å for O, 1.0 Å for Ba and 1.2 Å for Ti", "hse06_gap_eV": 3.28, "r2scan_rvv10_gap_without_spin_orbit_coupling_eV": 2.21, "spin_orbit_coupling_included": true, "bare_ionisation_energy_eV": 6.91, "bare_electron_affinity_eV": 3.62}, "film": {"formula": "Ta", "space_group": "Im-3m", "lattice_lengths_A": [3.294, 3.294, 3.294], "face": "(110)", "cells_in_the_ending": 1, "outer_planes_before_relaxing": "Ta, Ta at 2.3 Å", "note": "The lattice lengths are the unstrained crystal's, and the bare levels the strained film's.", "bare_work_function_eV": 4.97}, "fit": "6 cells of Ta(110) on 2 of BaTiO₃(110), with [1-1-1] along [1-10], in 45.4 Å² and 100 atoms; the film is strained by +0.1% and −1.4% in the plane and +0.8% along its normal", "values": {"electron_barrier_eV": 0.03, "hole_barrier_eV": 3.26, "work_of_separation_J_per_m2": 2.24, "shortest_distance_across_A": 2.08, "interface_dipole_eV": 1.32}, "standard_errors": {"electron_barrier_eV": 0.2, "hole_barrier_eV": 0.2, "interface_dipole_eV": 0.2}, "definitions": {"electron_barrier_eV": "The substrate's conduction edge less the Fermi level.", "hole_barrier_eV": "The Fermi level less the substrate's valence edge.", "work_of_separation_J_per_m2": "The energy to part the interface into two relaxed slabs, with the film still strained.", "shortest_distance_across_A": "The shortest distance between an atom of the substrate and one of the film.", "interface_dipole_eV": "How far joining raises the film's levels against the substrate's, from where a common vacuum level puts them.", "standard_errors": "Rough allowances for tied endings, a field in a slab, charge in r²SCAN's bands or a semimetal's gap on the k-mesh. They aren't statistical, and leave out the method's own error."}, "search": ["the learned potential PET-MAD, with D3's dispersion, relaxed 32 placings, and has a work of separation of 2.34 J/m² for this one", "BaTiO₃ ends, before relaxing and in one cell of its face, in O, BaTiO at 1.4 Å, O₂ at 2.8 Å (the cut goes through a plane of O₂, and leaves it partly filled, with O)"], "other_endings": [], "bonding": "shortest distance across 2.08 Å (Ta–O, the film's atom first); contacts within 1.17 times their covalent radii and 0.7 Å of both atoms' shortest: Ta–O 17.6 per nm² at 2.08–2.54 Å, Ta–Ti 2.2 per nm² at 2.97 Å, Ta–Ba 2.2 per nm² at 3.45 Å", "structure": {"cell_A": [[0.0, 5.623, 0.0], [-8.076, 0.0, 0.0], [0.0, 0.0, 44.8]], "symbols": "O Ba Ti O O O Ba Ti O O O Ba Ti O O O Ba Ti O O O Ba Ti O O O Ba Ti O O O Ba Ti O O O Ba Ti O O O Ba Ti O O O Ba Ti O O O Ba Ti O O O Ba Ti O O O Ba Ti O O O Ba Ti O O Ta Ta Ta Ta Ta Ta Ta Ta Ta Ta Ta Ta Ta Ta Ta Ta Ta Ta Ta Ta Ta Ta Ta Ta Ta Ta Ta Ta Ta Ta", "substrate_atoms": 70, "positions_from_the_learned_potential_A": [[-2.06, 1.4, 7.29], [-4.04, 5.62, 8.31], [-1.98, 2.59, 8.55], [-0.07, 2.93, 8.47], [-2.08, 4.35, 9.8], [-2.05, 1.46, 9.96], [-4.02, 2.79, 11.31], [-1.93, 5.54, 11.27], [-0.09, 5.61, 11.26], [-2.06, 1.41, 12.69], [-2.06, 4.22, 12.69], [-4.03, 0.0, 14.1], [-1.95, 2.81, 14.1], [-0.08, 2.81, 14.1], [-2.06, 4.22, 15.5], [-2.06, 1.41, 15.5], [-4.03, 2.81, 16.91], [-1.95, 0.0, 16.91], [-0.08, 0.0, 16.91], [-2.06, 1.41, 18.32], [-2.06, 4.22, 18.32], [-4.03, 0.0, 19.72], [-1.95, 2.81, 19.72], [-0.08, 2.81, 19.72], [-2.04, 4.2, 21.2], [-2.04, 1.39, 21.18], [-4.04, 2.82, 22.52], [-2.06, 0.02, 22.5], [-0.02, 5.61, 22.59], [-2.12, 1.38, 24.03], [-2.14, 4.2, 24.1], [-4.04, 0.02, 25.31], [-1.82, 2.81, 25.33], [-0.01, 2.82, 25.27], [-1.94, 1.53, 26.9], [-6.1, 1.4, 7.29], [-0.0, 5.62, 8.31], [-6.02, 2.59, 8.55], [-4.11, 2.93, 8.47], [-6.12, 4.35, 9.8], [-6.09, 1.46, 9.96], [-8.06, 2.79, 11.31], [-5.97, 5.54, 11.27], [-4.13, 5.61, 11.26], [-6.1, 1.41, 12.69], [-6.1, 4.22, 12.69], [-8.06, 0.0, 14.1], [-5.99, 2.81, 14.1], [-4.12, 2.81, 14.1], [-6.1, 4.22, 15.5], [-6.1, 1.41, 15.5], [-8.06, 2.81, 16.91], [-5.99, 0.0, 16.91], [-4.12, 0.0, 16.91], [-6.1, 1.41, 18.32], [-6.1, 4.22, 18.32], [-8.06, 0.0, 19.72], [-5.99, 2.81, 19.72], [-4.12, 2.81, 19.72], [-6.08, 4.2, 21.2], [-6.08, 1.39, 21.18], [-8.07, 2.81, 22.49], [-6.05, 0.02, 22.5], [-4.06, 5.61, 22.55], [-6.01, 1.39, 24.03], [-5.98, 4.19, 24.13], [-0.02, 5.6, 25.2], [-6.11, 2.79, 25.37], [-4.32, 2.84, 26.21], [-6.47, 1.16, 26.89], [-2.89, 0.52, 37.51], [-1.54, 5.2, 35.29], [-2.89, 0.52, 32.91], [-1.54, 5.21, 30.59], [-2.88, 0.4, 28.4], [-0.2, 1.45, 37.51], [-6.93, 0.52, 35.29], [-0.2, 1.45, 32.91], [-6.93, 0.53, 30.54], [-0.18, 1.5, 28.16], [-5.58, 2.39, 37.51], [-4.23, 1.46, 35.29], [-5.58, 2.39, 32.91], [-4.25, 1.47, 30.54], [-5.5, 2.55, 28.17], [-2.89, 3.33, 37.51], [-1.54, 2.39, 35.29], [-2.89, 3.33, 32.91], [-1.54, 2.4, 30.54], [-2.88, 3.26, 28.02], [-0.2, 4.26, 37.51], [-6.93, 3.33, 35.29], [-0.2, 4.27, 32.91], [-6.91, 3.34, 30.58], [-0.2, 4.23, 28.45], [-5.58, 5.2, 37.51], [-4.23, 4.27, 35.29], [-5.58, 5.2, 32.91], [-4.22, 4.27, 30.53], [-5.67, 5.35, 28.26]], "relaxed_positions_A": [[-2.06, 1.4, 7.29], [-4.04, 5.62, 8.31], [-1.98, 2.59, 8.55], [-0.07, 2.93, 8.47], [-2.08, 4.35, 9.8], [-2.05, 1.46, 9.96], [-4.02, 2.79, 11.31], [-1.93, 5.54, 11.27], [-0.09, 5.61, 11.26], [-2.06, 1.41, 12.69], [-2.06, 4.22, 12.69], [-4.03, 0.0, 14.1], [-1.95, 2.81, 14.1], [-0.08, 2.81, 14.1], [-2.06, 4.22, 15.5], [-2.06, 1.41, 15.5], [-4.03, 2.81, 16.91], [-1.95, 0.0, 16.91], [-0.08, 0.0, 16.91], [-2.06, 1.41, 18.32], [-2.06, 4.22, 18.32], [-4.03, 0.0, 19.72], [-1.95, 2.81, 19.72], [-0.08, 2.81, 19.72], [-2.05, 4.21, 21.19], [-2.05, 1.4, 21.19], [-4.04, 2.81, 22.51], [-2.03, 0.01, 22.5], [-0.06, 5.61, 22.61], [-2.16, 1.39, 24.05], [-2.14, 4.2, 24.1], [-4.04, -0.01, 25.31], [-1.84, 2.8, 25.33], [-0.02, 2.82, 25.29], [-1.92, 1.56, 26.92], [-6.1, 1.4, 7.29], [-0.0, 5.62, 8.31], [-6.02, 2.59, 8.55], [-4.11, 2.93, 8.47], [-6.12, 4.35, 9.8], [-6.09, 1.46, 9.96], [-8.06, 2.79, 11.31], [-5.97, 5.54, 11.27], [-4.13, 5.61, 11.26], [-6.1, 1.41, 12.69], [-6.1, 4.22, 12.69], [-8.06, 0.0, 14.1], [-5.99, 2.81, 14.1], [-4.12, 2.81, 14.1], [-6.1, 4.22, 15.5], [-6.1, 1.41, 15.5], [-8.06, 2.81, 16.91], [-5.99, 0.0, 16.91], [-4.12, 0.0, 16.91], [-6.1, 1.41, 18.32], [-6.1, 4.22, 18.32], [-8.06, 0.0, 19.72], [-5.99, 2.81, 19.72], [-4.12, 2.81, 19.72], [-6.1, 4.2, 21.2], [-6.1, 1.39, 21.18], [-8.08, 2.81, 22.49], [-6.02, 0.01, 22.49], [-4.1, 5.61, 22.55], [-6.01, 1.39, 24.05], [-6.0, 4.18, 24.13], [-0.03, 5.59, 25.25], [-6.1, 2.77, 25.34], [-4.34, 2.82, 26.14], [-6.47, 1.24, 26.94], [-2.86, 0.57, 37.53], [-1.52, 5.25, 35.31], [-2.86, 0.57, 32.93], [-1.5, 5.25, 30.61], [-2.88, 0.46, 28.41], [-0.17, 1.5, 37.53], [-6.9, 0.57, 35.31], [-0.17, 1.51, 32.93], [-6.89, 0.6, 30.59], [-0.13, 1.58, 28.21], [-5.55, 2.44, 37.53], [-4.21, 1.51, 35.31], [-5.56, 2.44, 32.93], [-4.21, 1.52, 30.61], [-5.45, 2.63, 28.19], [-2.86, 3.38, 37.53], [-1.52, 2.44, 35.31], [-2.86, 3.38, 32.93], [-1.5, 2.45, 30.58], [-2.79, 3.31, 28.09], [-0.17, 4.31, 37.53], [-6.9, 3.38, 35.31], [-0.17, 4.32, 32.93], [-6.88, 3.42, 30.61], [-0.16, 4.29, 28.44], [-5.55, 5.25, 37.53], [-4.21, 4.32, 35.31], [-5.56, 5.25, 32.93], [-4.19, 4.32, 30.55], [-5.61, 5.42, 28.31]], "largest_force_eV_per_A": 0.038}, "notes_on_the_results": {"warnings": ["BaTiO₃'s bare levels, and so the dipole, are those of its partly filled plane, and may be far from a real surface's. So may the line-up, where the crystals hardly bond.", "The Fermi level has reached r²SCAN's own conduction band, whose carriers hold it back, so the barriers are less sure. The edges are read just behind the relaxed atoms."]}, "run_times": ["structure search with the learned potential PET-MAD and D3 (100 atoms): 149 s on 16 vCPUs (Intel Xeon).", "r²SCAN+rVV10 potentials and edges of a bulk crystal in our DFT code (5 atoms): 7 s on 16 vCPUs (Intel Xeon).", "HSE06 band edges of a bulk crystal in our DFT code (5 atoms): 14 s on 16 vCPUs (Intel Xeon).", "r²SCAN+rVV10 relaxation of a slab in our DFT code, 3 runs (30 to 100 atoms): 60 to 341 s each on 16 vCPUs (AMD EPYC).", "r²SCAN+rVV10 single point of a slab in our DFT code, 3 runs (30 to 100 atoms): 25 to 312 s each on 16 vCPUs (AMD EPYC)."]}